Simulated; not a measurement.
{"formula": "LaPtCu4", "space_group": "P-6m2", "property": "plasma frequency and Fermi velocity", "method": {"name": "r²SCAN", "program": "The DFT code and BoltzTraP2 26.3.1", "known_error": "In our tests on 28 metals, its plasma frequencies missed the measured ones by 13% in the median and were mostly too high, most of all in the magnets Fe and FeSn, at 1.7 and 2.6 times the measured."}, "notes": ["BoltzTraP2 interpolated the bands from 444 irreducible k-points. The sums over the Fermi surface are at 300 K, without spin–orbit coupling. The plasma frequency is Drude's, unscreened. All electrons are taken to have one mean free path λ, which isn't calculated. Correlations that make electrons heavier are left out."], "values": {"plasma_frequency_eV": 4.29, "rms_fermi_velocity_1e5_m_per_s": 5.3, "resistivity_times_mean_free_path_1e-16_ohm_m2": 15.1, "lowest_plasma_frequency_eV": 3.48, "highest_plasma_frequency_eV": 5.58, "resistivity_times_mean_free_path_along_best_axis_1e-16_ohm_m2": 9.84, "resistivity_times_mean_free_path_along_worst_axis_1e-16_ohm_m2": 20.6}, "structure": {"cell": {"a": 5.184, "c": 4.178}, "sites": [["La", "1a", 0, 0, 0], ["Pt", "1c", "1/3", "2/3", 0], ["Cu", "1e", "2/3", "1/3", 0], ["Cu", "3k", 0.5039, 0.4961, 0.5]], "relaxed_in": "r²SCAN", "starting_structure": "a guess, made by putting other elements into a structure that a learned potential had relaxed, and scaling its cell"}, "ground_state": {"method": "r²SCAN", "program": "dft", "energy_above_hull_meV_per_atom": 46, "magnetic_order": "none"}, "notes_on_the_results": {"notes": ["The plasma frequency is 3.48 eV in the ab plane and 5.58 along c, with a root mean square of 4.29. On their own k-mesh, these sums have 0.41 states per eV and atom at the Fermi level.", "The resistivity times λ is 20.6 × 10⁻¹⁶ Ω m² in the ab plane and 9.84 along c, with a harmonic mean of 15.1."]}, "run_times": {"this_property": ["r²SCAN single point with band energies, 4 runs (6 atoms, 640 k-points): from 19 s (bands at 72 k-points) to 41 s (bands at 320 k-points) on 4 vCPUs (AMD EPYC), summing to 2.0 min.", "r²SCAN single point with band energies (6 atoms, 640 k-points, bands at 444 k-points): 12 s on 16 vCPUs (AMD EPYC).", "BoltzTraP2, band interpolation and Boltzmann transport, 3 runs (6 atoms, 5 bands): from 6 s (72 irreducible k-points) to 10 s (444 irreducible k-points) on 4 vCPUs (AMD EPYC), summing to 24 s.", "Together these used 13 vCPU-minutes."]}}